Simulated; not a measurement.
{"material": "ZrCo2Si2", "structure_type": "ThCr2Si2 type", "space_group": "I4/mmm (139)", "method": "Plane-wave PAW DFT, on a perfect, fully ordered crystal. r²SCAN, PBEsol and RPBE each relaxed it at 0 K within its space group, and searched its primitive cell for a lower electronic or magnetic state. Each keeps its own lattice. The main method is r²SCAN, whose lattice and moments any further method takes, with no such search. Spin–orbit coupling is left out unless it's named. The values are thermal means at 295 K over the interpolated bands' Fermi surface, of both spins. ρλ is the resistivity times the mean free path if every state has the same path, and at equal specularity and reflection a lower one usually means that walls and grain boundaries cost less. Its mean is that of the mean conductivity. The ballistic conductance is per area of the named plane. Sheets are counted in the double-zone scheme where the space group sticks bands together. A separate HSE06 run did search for a lower state, and the doubts give its result. These values have no lab check of their own.", "conventional_cell_by_method": {"r²SCAN": {"a_A": 3.719, "c_A": 9.6016}, "PBEsol": {"a_A": 3.7042, "c_A": 9.5801}, "RPBE": {"a_A": 3.767, "c_A": 9.7318}}, "primitive_cell_in_r²SCAN": {"vectors_A": [[-1.8595, 1.8595, 4.8008], [1.8595, -1.8595, 4.8008], [1.8595, 1.8595, -4.8008]], "fractional_sites": [["Zr", 0.0, 0.0, 0.0], ["Co", 0.25, 0.75, 0.5], ["Co", 0.75, 0.25, 0.5], ["Si", 0.3772, 0.3772, 0.0], ["Si", 0.6228, 0.6228, 0.0]]}, "doubts": ["Some of these results are doubtful; see the notes after them."], "by_method": {"r²SCAN": {"rho_lambda_1e-16_ohm_m2": {"along a": 16.8, "along c": 8.69, "mean": 12.8}, "ballistic_conductance_1e15_S_m2": {"(001)": 0.734, "(100)": 0.497, "(110)": 0.481, "(101)": 0.535, "(111)": 0.509, "mean over all planes": 0.585}, "area_of_both_spins_per_A2": 23.9, "mean_speed_1e5_m_s": 5.16, "states_per_eV_and_atom": 0.412}, "PBEsol": {"rho_lambda_1e-16_ohm_m2": {"along a": 16.1, "along c": 8.2, "mean": 12.2}, "ballistic_conductance_1e15_S_m2": {"(001)": 0.775, "(100)": 0.518, "(110)": 0.505, "(101)": 0.563, "(111)": 0.533, "mean over all planes": 0.615}, "area_of_both_spins_per_A2": 25.1, "mean_speed_1e5_m_s": 4.85, "states_per_eV_and_atom": 0.461}, "RPBE": {"rho_lambda_1e-16_ohm_m2": {"along a": 16.7, "along c": 8.5, "mean": 12.6}, "ballistic_conductance_1e15_S_m2": {"(001)": 0.748, "(100)": 0.501, "(110)": 0.488, "(101)": 0.543, "(111)": 0.515, "mean over all planes": 0.594}, "area_of_both_spins_per_A2": 24.2, "mean_speed_1e5_m_s": 4.65, "states_per_eV_and_atom": 0.487}, "r²SCAN with spin–orbit coupling": {"rho_lambda_1e-16_ohm_m2": {"along a": 16.9, "along c": 8.73, "mean": 12.9}, "ballistic_conductance_1e15_S_m2": {"(001)": 0.732, "(100)": 0.494, "(110)": 0.477, "(101)": 0.532, "(111)": 0.506, "mean over all planes": 0.582}, "area_of_both_spins_per_A2": 23.7, "mean_speed_1e5_m_s": 5.12, "states_per_eV_and_atom": 0.412}, "LAK": {"rho_lambda_1e-16_ohm_m2": {"along a": 17.2, "along c": 9.19, "mean": 13.3}, "ballistic_conductance_1e15_S_m2": {"(001)": 0.7, "(100)": 0.485, "(110)": 0.464, "(101)": 0.517, "(111)": 0.492, "mean over all planes": 0.562}, "area_of_both_spins_per_A2": 22.9, "mean_speed_1e5_m_s": 5.23, "states_per_eV_and_atom": 0.39}, "TASK": {"rho_lambda_1e-16_ohm_m2": {"along a": 16.9, "along c": 8.66, "mean": 12.8}, "ballistic_conductance_1e15_S_m2": {"(001)": 0.735, "(100)": 0.497, "(110)": 0.481, "(101)": 0.534, "(111)": 0.508, "mean over all planes": 0.585}, "area_of_both_spins_per_A2": 23.8, "mean_speed_1e5_m_s": 5.43, "states_per_eV_and_atom": 0.394}, "HSE06": {"rho_lambda_1e-16_ohm_m2": {"along a": 18.2, "along c": 9.29, "mean": 13.8}, "ballistic_conductance_1e15_S_m2": {"(001)": 0.696, "(100)": 0.463, "(110)": 0.442, "(101)": 0.499, "(111)": 0.472, "mean over all planes": 0.544}, "area_of_both_spins_per_A2": 22.2, "mean_speed_1e5_m_s": 6.59, "states_per_eV_and_atom": 0.297}}, "mean_rho_lambda": {"range_across_methods_as_percent_of_their_mean": 12.0, "over_copper's_in_the_same_functional": {"r²SCAN": 1.95, "PBEsol": 1.87, "RPBE": 1.83, "r²SCAN with spin–orbit coupling": 1.96, "LAK": 2.02, "TASK": 1.95, "HSE06": 2.09}}, "sheets_in_r²SCAN_at_0_K_with_at_least_1_percent_of_the_area": [{"copies": 1, "form": "closed, around electrons", "percent_of_the_area": 51.0, "mean_speed_1e5_m_s": 4.74}, {"copies": 1, "form": "closed, around holes", "percent_of_the_area": 30.0, "mean_speed_1e5_m_s": 5.74}, {"copies": 1, "form": "closed, around holes", "percent_of_the_area": 19.0, "mean_speed_1e5_m_s": 5.35}], "percent_of_the_projected_states_within_0.1_eV_of_the_Fermi_level_in_r²SCAN": {"Zr s": 1, "Zr d": 33, "Co s": 1, "Co p": 2, "Co d": 49, "Si s": 1, "Si p": 11, "Si d": 1}, "notes_on_the_results": {"doubts": ["In HSE06 the program warned of a possible lower state, with a gap or unpaired spins, though true metals can get that warning too. A search of the primitive cell found one 30 meV an atom lower, with opposed moments of up to 1.24 µB. All other HSE06 values here are of the higher state. In HSE06 the lower one's mean ρλ is 23.5e-16 Ω m², or 1.7 times the higher one's. Hybrids tend to overstate metals' magnetism, and no finer mesh was tried, so the real crystal may have no such state."]}, "run_times": ["r²SCAN relaxation of the crystal, with a search for lower electronic states, in the DFT code (5 atoms): 315 s on 32 vCPUs (AMD EPYC).", "PBEsol relaxation of the crystal, with a search for lower electronic states, in the DFT code (5 atoms): 166 s on 32 vCPUs (AMD EPYC).", "RPBE relaxation of the crystal, with a search for lower electronic states, in the DFT code (5 atoms): 142 s on 32 vCPUs (AMD EPYC).", "r²SCAN Fermi surface, in the DFT code (5 atoms): 35 s on 16 vCPUs (AMD EPYC).", "PBEsol Fermi surface, in the DFT code (5 atoms): 11 s on 16 vCPUs (AMD EPYC).", "RPBE Fermi surface, in the DFT code (5 atoms): 12 s on 16 vCPUs (AMD EPYC).", "r²SCAN with spin–orbit coupling Fermi surface, in the DFT code (5 atoms): 42 s on 16 vCPUs (AMD EPYC).", "LAK Fermi surface, in the DFT code (5 atoms): 18 s on 16 vCPUs (AMD EPYC).", "TASK Fermi surface, in the DFT code (5 atoms): 17 s on 16 vCPUs (AMD EPYC).", "HSE06 Fermi surface, in the DFT code (5 atoms): 57 s on 16 vCPUs (AMD EPYC).", "HSE06 Fermi surface after a search for lower electronic states, in the DFT code (5 atoms): 774 s on 16 vCPUs (AMD EPYC)."]}